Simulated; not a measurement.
{"material": "Pm-3m LaB₆(111) on P6₃/m Ba₄Ta₂O₉(0001)", "family": "metals on semiconductors and insulators", "design": {"substrate": "Ba4Ta2O9", "film": "LaB6", "fit": 1}, "method": "One abrupt interface between two stoichiometric slabs in vacuum, at 0 K, with the film strained to the substrate. Indices are on the axes of each space group's standard setting. Each crystal was relaxed beforehand in r²SCAN+rVV10 in VASP. The learned potential PET-MAD ranked its faces and endings, and with D3 chose the arrangement, and but for magnetic metals and some other magnets set the film's thinning and inner displacements and each slab's far face, which DFT holds as they are. r²SCAN+rVV10 in our DFT code (PAW, 480 eV, dipole correction) relaxed up to 6 Å on each side of the interface, and the same atoms of each slab alone, for up to three pairs of endings. The values are those of the pair with the highest work of separation less the cost of its two cuts, which is the potential's less what the bare slabs gain in DFT. Band edges are those of the unstrained bulk crystals in HSE06, plus any spin–orbit shift from r²SCAN in VASP, lined up by the atoms' potentials in each slab's middle, and followed to the interface along any field there.", "check_against_measurements": {"summary": "The barriers were compared with published measurements on 249 pairs, whatever face was measured and with a pair's two barriers related by its measured gap, and were 0.45 eV off for electrons and 0.53 for holes (root mean square), with the largest misses on wide gaps. Their differences between two substrates under one metal beat predicting none, though for electrons only narrowly without the gaps of over 5 eV, but those between two metals on one substrate didn't: they were 0.44 eV off against 0.38, though 70% of those measured at 0.2 eV or more had the right sign. The works were compared with those of 62 pairs, mostly from liquid drops on ceramics or glass and then raised by 28% (the median by which the solid metals' calculated surface energies exceed their liquids' measured surface tensions), and were 0.76 J/m² too high on average, most of all on nitrides, SiC and diamond, and their differences were worse than predicting none (1.04 against 0.54 J/m²). The dipole is unchecked. Where two metals' barriers were calculated to differ by 0.65 eV or more, the measured difference was typically a third of that, so a ranking of metals is the calculation's, and may not hold in real contacts. The 25 electron barriers that were calculated at 0.6 eV or less, with 1.5 eV or more for holes, were 0.5 eV too low on average. About a fifth of the library was added after this comparison: most of its magnets, ordered alloys and semimetals, every crystal of over 24 atoms, and those with Pr, Nd or a noble gas. Eleven electron barriers with those metals, seven of them Cr's, were then 0.77 eV off, or 0.43 without Cr on BN, which was 2.2 eV too low. Three more were stopped unfinished.", "properties": {"electron barrier": {"bar": "missed, with an error in a change of substrate of 0.63 eV, against a bar of 0.40 and 1.31 for predicting no change", "least_change_taken_as_resolved": "0.65 eV"}, "hole barrier": {"bar": "missed, with an error in a change of substrate of 0.80 eV, against a bar of 0.40 and 1.71 for predicting no change", "least_change_taken_as_resolved": "0.8 eV"}}, "failed": {"a barrier's change between two metals on one substrate": "an error of 0.44 eV, against a bar of 0.40 and 0.38 for predicting no change", "work of separation": "an error in a change of 1.04 J/m², against a bar of 0.45 and 0.54 for predicting no change"}}, "known_limit": "Against measurements of liquid metals on crystals with a gap, this method's works of separation did worse than predicting no change. They are those of ideal, clean faces, and can be many times the measured ones, above all on diamond, SiC and nitrides.", "warnings": ["Only those faces of Ba₄Ta₂O₉ that have small cells were tried, so it may have one of lower energy.", "Nothing tests how far the two crystals would react in time, or whether this interface could be grown. Other faces, endings or oxygen contents can give very different values."], "caution": "Some of these results are doubtful; see the notes after them.", "substrate": {"formula": "Ba4Ta2O9", "space_group": "P6_3/m", "lattice_lengths_A": [6.069, 6.069, 16.417], "face": "(0001)", "cells_in_the_ending": 2, "outer_planes_before_relaxing": "Ba, O₆ at 1.8 Å, Ba₂ at 2.2 Å, Ta₂ at 2.6 Å", "on_the_relaxed_bare_face": "each element's outermost atom lies at a depth of 0.0 Å for Ba, 1.3 Å for O and 2.3 Å for Ta", "hse06_gap_eV": 5.6, "r2scan_rvv10_gap_without_spin_orbit_coupling_eV": 4.56, "spin_orbit_coupling_included": true, "bare_ionisation_energy_eV": 4.29, "bare_electron_affinity_eV": -1.31}, "film": {"formula": "LaB6", "space_group": "Pm-3m", "lattice_lengths_A": [4.148, 4.148, 4.148], "face": "(111)", "cells_in_the_ending": 1, "outer_planes_before_relaxing": "B₃, La at 0.5 Å, B₃ at 1.0 Å, B₃ at 2.4 Å", "on_the_relaxed_bare_face": "each element's outermost atom lies at a depth of 0.0 Å for B and 0.4 Å for La", "note": "The lattice lengths are the unstrained crystal's, and the bare levels the strained film's.", "bare_work_function_eV": 3.75}, "fit": "2 cells of LaB₆(111) on 2 of Ba₄Ta₂O₉(0001), with [10-1] along [11-20], in 63.8 Å² and 160 atoms; the film is strained by +3.5% and +3.5% in the plane and −2.2% along its normal", "values": {"electron_barrier_eV": 2.17, "hole_barrier_eV": 3.43, "work_of_separation_J_per_m2": 0.79, "shortest_distance_across_A": 2.36, "interface_dipole_eV": 2.89}, "standard_errors": {}, "definitions": {"electron_barrier_eV": "The substrate's conduction edge less the Fermi level.", "hole_barrier_eV": "The Fermi level less the substrate's valence edge.", "work_of_separation_J_per_m2": "The energy to part the interface into two relaxed slabs, with the film still strained.", "shortest_distance_across_A": "The shortest distance between an atom of the substrate and one of the film.", "interface_dipole_eV": "How far joining raises the film's levels against the substrate's, from where a common vacuum level puts them."}, "search": ["the learned potential PET-MAD, with D3's dispersion, relaxed 32 placings, and has a work of separation of 0.86 J/m² for this one", "Ba₄Ta₂O₉(0001) is made neutral by a partly filled outer plane, and ends, before relaxing and in 2 cells of its face, in Ba, O₆ at 1.8 Å, Ba₂ at 2.2 Å, Ta₂ at 2.6 Å", "LaB₆ ends, before relaxing and in one cell of its face, in B₃, La at 0.5 Å, B₃ at 1.0 Å, B₃ at 2.4 Å"], "other_endings": [], "bonding": "shortest distance across 2.36 Å (La–O, the film's atom first); contacts within 1.17 times their covalent radii and 0.7 Å of both atoms' shortest: La–O 3.1 per nm² at 2.36–2.51 Å, B–Ba 15.7 per nm² at 2.84–3.49 Å", "structure": {"cell_A": [[6.069, 0.0, 0.0], [0.0, 10.513, 0.0], [0.0, 0.0, 50.4]], "symbols": "Ba O O O O O O Ba Ba Ta Ta Ba O O O Ba O O O Ta Ta Ba Ba O O O O O O Ba Ba O O O O O O Ba Ba Ta Ta Ba O O O Ba O O O Ta Ta Ba Ba O O O O O O Ba Ba O O O O O O Ba Ba Ta Ta Ba O O O Ba O O O Ta Ta Ba Ba O O O O O O Ba B B B La B B B B B B La B B B B B B La B B B B B B La B B B B B B La B B B B B B La B B B B B B La B B B B B B La B B B B B B La B B B B B B La B B B", "substrate_atoms": 90, "positions_from_the_learned_potential_A": [[0.04, 10.47, 7.43], [4.8, 9.13, 8.9], [2.01, 10.03, 8.74], [2.61, 7.18, 8.94], [1.55, 4.03, 8.96], [4.76, 4.54, 8.99], [5.71, 1.76, 8.91], [3.03, 1.91, 9.38], [0.04, 6.81, 9.26], [3.09, 8.76, 9.75], [6.05, 3.47, 9.77], [6.07, 0.0, 11.34], [1.6, 8.31, 11.21], [3.35, 10.29, 11.24], [4.21, 7.77, 11.24], [3.04, 5.26, 11.08], [4.61, 2.93, 11.29], [0.26, 5.0, 11.25], [1.18, 2.47, 11.28], [3.03, 8.76, 12.74], [-0.0, 3.5, 12.74], [3.03, 1.75, 13.19], [-0.0, 7.01, 13.19], [2.62, 7.12, 13.58], [4.66, 9.22, 13.58], [1.82, 9.94, 13.58], [5.65, 1.86, 13.58], [1.63, 3.97, 13.58], [4.85, 4.69, 13.58], [0.0, 0.0, 15.36], [3.03, 5.26, 15.36], [3.45, 3.39, 17.13], [1.4, 1.29, 17.13], [4.25, 0.57, 17.13], [0.42, 8.65, 17.13], [4.44, 6.55, 17.13], [1.21, 5.83, 17.13], [3.03, 8.76, 17.53], [-0.0, 3.5, 17.53], [3.03, 1.75, 17.97], [-0.0, 7.01, 17.97], [0.0, 0.0, 19.46], [4.49, 2.26, 19.46], [2.74, 0.23, 19.46], [1.87, 2.76, 19.46], [3.03, 5.26, 19.46], [1.46, 7.52, 19.46], [5.78, 5.49, 19.46], [4.9, 8.02, 19.46], [3.03, 1.75, 20.95], [-0.0, 7.01, 20.95], [3.03, 8.76, 21.39], [-0.0, 3.5, 21.39], [1.4, 1.29, 21.79], [4.25, 0.57, 21.79], [3.45, 3.39, 21.79], [4.44, 6.55, 21.79], [1.21, 5.83, 21.79], [0.42, 8.65, 21.79], [0.0, 0.0, 23.56], [3.03, 5.26, 23.56], [4.66, 9.22, 25.34], [1.82, 9.94, 25.34], [2.62, 7.12, 25.34], [1.63, 3.97, 25.34], [4.85, 4.69, 25.34], [5.65, 1.86, 25.34], [3.03, 1.75, 25.74], [-0.0, 7.01, 25.74], [3.01, 8.76, 26.18], [6.05, 3.53, 26.2], [5.93, 10.46, 27.64], [1.45, 8.19, 27.5], [3.18, 10.16, 27.82], [4.14, 7.78, 27.74], [3.0, 5.25, 27.45], [4.52, 2.98, 27.53], [0.32, 4.89, 27.71], [1.08, 2.43, 27.86], [2.69, 8.59, 29.13], [5.78, 3.22, 29.14], [2.64, 1.33, 29.94], [5.78, 7.05, 29.72], [2.28, 6.81, 29.62], [3.89, 8.91, 30.63], [1.26, 9.54, 29.83], [5.13, 1.6, 29.73], [0.85, 3.36, 30.77], [4.65, 4.63, 29.73], [2.75, 4.96, 31.1], [2.54, 9.11, 42.97], [0.32, 2.44, 42.97], [4.17, 9.11, 42.97], [3.34, 1.64, 42.59], [1.2, 9.88, 42.32], [0.32, 0.9, 42.32], [5.51, 9.88, 42.32], [5.5, 0.39, 40.84], [0.32, 9.37, 40.84], [1.2, 0.39, 40.84], [3.35, 8.65, 40.26], [4.25, 1.12, 39.9], [3.35, 2.67, 39.89], [2.45, 1.12, 39.9], [2.45, 2.14, 38.46], [3.35, 0.62, 38.45], [4.26, 2.14, 38.45], [0.32, 10.4, 38.0], [1.21, 2.86, 37.51], [3.35, 9.69, 37.49], [5.49, 2.86, 37.5], [2.45, 9.17, 36.05], [0.32, 2.36, 36.06], [4.24, 9.17, 36.05], [3.34, 1.62, 35.71], [1.2, 9.88, 35.1], [0.31, 0.91, 35.11], [5.49, 9.89, 35.1], [5.51, 0.39, 33.63], [0.32, 9.38, 33.63], [1.2, 0.39, 33.63], [3.5, 8.83, 32.92], [4.17, 1.18, 33.0], [3.35, 2.59, 33.07], [2.54, 1.18, 33.03], [5.57, 3.86, 42.97], [3.35, 7.69, 42.97], [1.14, 3.85, 42.97], [0.31, 6.9, 42.59], [4.24, 4.62, 42.32], [3.35, 6.15, 42.32], [2.47, 4.62, 42.32], [2.47, 5.65, 40.84], [3.35, 4.11, 40.84], [4.24, 5.65, 40.84], [0.32, 3.39, 40.26], [1.22, 6.37, 39.9], [0.32, 7.93, 39.89], [5.49, 6.37, 39.9], [5.48, 7.39, 38.46], [0.32, 5.88, 38.45], [1.22, 7.39, 38.45], [3.35, 5.14, 38.0], [4.25, 8.15, 37.5], [0.31, 4.42, 37.52], [2.46, 8.14, 37.5], [5.5, 3.91, 36.08], [3.36, 7.63, 36.08], [1.22, 3.9, 36.09], [0.32, 6.9, 35.7], [4.25, 4.64, 35.19], [3.37, 6.18, 35.19], [2.47, 4.63, 35.22], [2.44, 5.67, 33.81], [3.35, 4.11, 33.79], [4.21, 5.65, 33.72], [0.16, 3.2, 33.09], [1.11, 6.42, 33.09], [0.29, 7.83, 32.99], [5.54, 6.41, 33.01]], "relaxed_positions_A": [[0.04, 10.47, 7.43], [4.8, 9.13, 8.9], [2.01, 10.03, 8.74], [2.61, 7.18, 8.94], [1.55, 4.03, 8.96], [4.76, 4.54, 8.99], [5.71, 1.76, 8.91], [3.03, 1.91, 9.38], [0.04, 6.81, 9.26], [3.09, 8.76, 9.75], [6.05, 3.47, 9.77], [6.07, 0.0, 11.34], [1.6, 8.31, 11.21], [3.35, 10.29, 11.24], [4.21, 7.77, 11.24], [3.04, 5.26, 11.08], [4.61, 2.93, 11.29], [0.26, 5.0, 11.25], [1.18, 2.47, 11.28], [3.03, 8.76, 12.74], [0.0, 3.5, 12.74], [3.03, 1.75, 13.19], [0.0, 7.01, 13.19], [2.62, 7.12, 13.58], [4.66, 9.22, 13.58], [1.82, 9.94, 13.58], [5.65, 1.86, 13.58], [1.63, 3.97, 13.58], [4.85, 4.69, 13.58], [0.0, 0.0, 15.36], [3.03, 5.26, 15.36], [3.45, 3.39, 17.13], [1.4, 1.29, 17.13], [4.25, 0.57, 17.13], [0.42, 8.65, 17.13], [4.44, 6.55, 17.13], [1.21, 5.83, 17.13], [3.03, 8.76, 17.53], [0.0, 3.5, 17.53], [3.03, 1.75, 17.97], [0.0, 7.01, 17.97], [0.0, 0.0, 19.46], [4.49, 2.26, 19.46], [2.74, 0.23, 19.46], [1.87, 2.76, 19.46], [3.03, 5.26, 19.46], [1.46, 7.52, 19.46], [5.78, 5.49, 19.46], [4.9, 8.02, 19.46], [3.03, 1.75, 20.95], [0.0, 7.01, 20.95], [3.03, 8.76, 21.39], [0.0, 3.5, 21.39], [1.4, 1.29, 21.79], [4.25, 0.57, 21.79], [3.45, 3.39, 21.79], [4.44, 6.55, 21.79], [1.21, 5.83, 21.79], [0.42, 8.65, 21.79], [0.0, 0.0, 23.56], [3.03, 5.26, 23.56], [4.66, 9.22, 25.34], [1.82, 9.94, 25.34], [2.62, 7.12, 25.34], [1.63, 3.97, 25.34], [4.85, 4.69, 25.34], [5.65, 1.86, 25.34], [3.03, 1.75, 25.74], [0.0, 7.01, 25.74], [3.01, 8.76, 26.18], [6.04, 3.53, 26.2], [5.93, 10.45, 27.63], [1.44, 8.19, 27.48], [3.18, 10.15, 27.82], [4.13, 7.78, 27.73], [2.99, 5.24, 27.44], [4.5, 2.98, 27.51], [0.31, 4.89, 27.71], [1.07, 2.43, 27.85], [2.68, 8.58, 29.13], [5.77, 3.21, 29.14], [2.6, 1.31, 29.93], [5.77, 7.03, 29.68], [2.26, 6.8, 29.57], [3.84, 8.84, 30.67], [1.24, 9.54, 29.81], [5.1, 1.59, 29.7], [0.84, 3.36, 30.76], [4.62, 4.62, 29.71], [2.73, 4.98, 31.08], [2.56, 9.12, 42.98], [0.34, 2.44, 42.98], [4.19, 9.11, 42.98], [3.36, 1.65, 42.59], [1.22, 9.89, 42.32], [0.34, 0.9, 42.32], [5.53, 9.89, 42.32], [5.52, 0.4, 40.85], [0.34, 9.38, 40.84], [1.22, 0.4, 40.84], [3.37, 8.66, 40.27], [4.27, 1.12, 39.9], [3.37, 2.68, 39.9], [2.47, 1.12, 39.9], [2.47, 2.14, 38.46], [3.37, 0.63, 38.45], [4.28, 2.14, 38.46], [0.34, 10.4, 38.01], [1.23, 2.86, 37.53], [3.37, 9.71, 37.51], [5.51, 2.87, 37.53], [2.47, 9.17, 36.07], [0.34, 2.35, 36.07], [4.27, 9.18, 36.06], [3.36, 1.66, 35.76], [1.23, 9.88, 35.12], [0.33, 0.92, 35.13], [5.51, 9.88, 35.12], [5.53, 0.4, 33.66], [0.34, 9.37, 33.66], [1.23, 0.39, 33.67], [3.49, 8.79, 33.01], [4.2, 1.19, 33.01], [3.38, 2.6, 33.08], [2.57, 1.18, 33.04], [5.59, 3.86, 42.98], [3.37, 7.7, 42.98], [1.16, 3.86, 42.98], [0.33, 6.91, 42.59], [4.26, 4.63, 42.32], [3.37, 6.16, 42.32], [2.49, 4.63, 42.32], [2.49, 5.65, 40.85], [3.37, 4.12, 40.84], [4.26, 5.65, 40.84], [0.34, 3.4, 40.27], [1.24, 6.38, 39.9], [0.34, 7.94, 39.9], [5.51, 6.38, 39.9], [5.5, 7.4, 38.46], [0.34, 5.88, 38.45], [1.24, 7.4, 38.46], [3.37, 5.15, 38.01], [4.27, 8.15, 37.52], [0.33, 4.43, 37.54], [2.47, 8.14, 37.52], [5.51, 3.91, 36.09], [3.38, 7.63, 36.08], [1.24, 3.91, 36.1], [0.33, 6.9, 35.75], [4.27, 4.64, 35.2], [3.39, 6.19, 35.2], [2.48, 4.63, 35.23], [2.45, 5.67, 33.82], [3.37, 4.11, 33.8], [4.23, 5.66, 33.73], [0.24, 3.27, 33.18], [1.12, 6.41, 33.09], [0.31, 7.83, 32.99], [5.56, 6.41, 33.0]], "largest_force_eV_per_A": 0.063}, "notes_on_the_results": {"warnings": ["Ba₄Ta₂O₉'s bare levels, and so the dipole, are those of its partly filled plane, and may be far from a real surface's. So may the line-up, where the crystals hardly bond.", "The joined cell has rearranged, moving an atom of O in Ba₄Ta₂O₉ by 1.3 Å, and another search could end elsewhere."]}, "run_times": ["structure search with the learned potential PET-MAD and D3 (160 atoms): 482 s on 16 vCPUs (AMD EPYC).", "r²SCAN+rVV10 potentials and edges of a bulk crystal in our DFT code (30 atoms): 9 s on 16 vCPUs (AMD EPYC).", "HSE06 band edges of a bulk crystal in our DFT code (30 atoms): 21 s on 60 vCPUs (AMD EPYC).", "r²SCAN+rVV10 relaxation of a slab in our DFT code, 3 runs (70 to 160 atoms): 160 to 1,322 s each on 16 vCPUs (AMD EPYC, Intel Xeon).", "r²SCAN+rVV10 single point of a slab in our DFT code, 3 runs (70 to 160 atoms): 51 to 413 s each on 16 vCPUs (AMD EPYC, Intel Xeon)."]}